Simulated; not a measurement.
{"material": "R-3m KLuS₂(0001) on Cmcm Ta₃N₅(001)", "family": "junctions of semiconductors and insulators", "design": {"substrate": "Ta3N5", "film": "KLuS2", "fit": 1}, "method": "One abrupt interface between two stoichiometric slabs in vacuum, at 0 K, with the film strained to the substrate. Indices are on the axes of each space group's standard setting. Each crystal was relaxed beforehand in r²SCAN+rVV10 in VASP. The learned potential PET-MAD ranked its faces and endings, and with D3 chose the arrangement, and but for magnetic metals and some other magnets set the film's thinning and inner displacements and each slab's far face, which DFT holds as they are. r²SCAN+rVV10 in our DFT code (PAW, 480 eV, dipole correction) relaxed up to 6 Å on each side of the interface, and the same atoms of each slab alone, for up to three pairs of endings. The values are those of the pair with the highest work of separation less the cost of its two cuts, which is the potential's less what the bare slabs gain in DFT. Band edges are those of the unstrained bulk crystals in HSE06, plus any spin–orbit shift from r²SCAN in VASP, lined up by the atoms' potentials in each slab's middle, and followed to the interface along any field there.", "check_against_measurements": {"summary": "The valence offsets were compared with published measurements on 103 pairs, whatever face was measured, and the conduction offsets on 40, many of them derived from measured gaps. They were 0.91 and 0.93 eV off (root mean square). Half of the valence offsets were within 0.38 eV, but 19 missed by over 1 eV, and the worst by 3.9 eV. Sorted afterwards, those with a face that is said to be made neutral by a partly filled plane, or with a warning of a field, did no better than predicting no change, and those with a gap of over 6 eV were about 1.2 eV off. The work and the dipole are unchecked. About a fifth of the library was added after this comparison: most of its magnets, ordered alloys and semimetals, every crystal of over 24 atoms, and those with Pr, Nd or a noble gas.", "properties": {"valence offset": {"bar": "missed, with a mean error in a change of 0.92 eV, against a bar of 0.35 and 1.76 for predicting no change", "least_change_taken_as_resolved": "0.95 eV"}, "conduction offset": {"bar": "missed, with a mean error in a change of 0.70 eV, against a bar of 0.35 and 1.42 for predicting no change", "least_change_taken_as_resolved": "0.95 eV"}}}, "known_limit": "Where our DFT code holds a lanthanide's 4f shell in the core, it uses pslibrary's PAW files with an added f projector. That projector was set by agreement with VASP, so a repeat in VASP isn't wholly independent. Our DFT code often warns that a k-mesh, which is shifted off Γ, lacks the crystal's symmetry. For 107 bulk crystals with that warning, the HSE06 gaps were within 0.1 eV of VASP's. Its effect on the slabs is untested.", "warnings": ["The 4f electrons of Lu are held in the core, as for a trivalent atom, by pslibrary's PAW files with an added f projector that was set by agreement with VASP.", "Nothing tests how far the two crystals would react in time, or whether this interface could be grown. Other faces, endings or oxygen contents can give very different values."], "caution": "Some of these results are doubtful; see the notes after them.", "substrate": {"formula": "Ta3N5", "space_group": "Cmcm", "lattice_lengths_A": [3.874, 10.24, 10.272], "face": "(001)", "cells_in_the_ending": 1, "outer_planes_before_relaxing": "TaN, N at 0.6 Å, TaN at 2.0 Å", "on_the_relaxed_bare_face": "each element's outermost atom lies at a depth of 0.0 Å for N and 0.2 Å for Ta", "hse06_gap_eV": 2.24, "r2scan_rvv10_gap_without_spin_orbit_coupling_eV": 1.58, "spin_orbit_coupling_included": true, "bare_ionisation_energy_eV": 5.39, "bare_electron_affinity_eV": 3.15}, "film": {"formula": "KLuS2", "space_group": "R-3m", "lattice_lengths_A": [3.928, 3.928, 21.756], "face": "(0001)", "cells_in_the_ending": 2, "outer_planes_before_relaxing": "K, S₂ at 2.2 Å", "on_the_relaxed_bare_face": "each element's outermost atom lies at a depth of 0.0 Å for K, 1.8 Å for S and 3.3 Å for Lu", "note": "The lattice lengths are the unstrained crystal's, and the bare levels the strained film's.", "hse06_gap_eV": 3.28, "r2scan_rvv10_gap_without_spin_orbit_coupling_eV": 2.74, "spin_orbit_coupling_included": true, "bare_ionisation_energy_eV": 2.05, "bare_electron_affinity_eV": -1.24}, "fit": "6 cells of KLuS₂(0001) on 4 of Ta₃N₅(001), with [11-20] along [100], in 79.3 Å² and 232 atoms; the film is strained by +0.3% and −1.4% in the plane and +0.5% along its normal", "values": {"valence_offset_eV": 0.11, "conduction_offset_eV": 1.16, "work_of_separation_J_per_m2": 0.73, "shortest_distance_across_A": 2.62, "interface_dipole_eV": -3.23, "alignment": "between types I and II, as the two valence edges are nearly level"}, "standard_errors": {}, "definitions": {"valence_offset_eV": "The film's valence edge less the substrate's.", "conduction_offset_eV": "The film's conduction edge less the substrate's.", "work_of_separation_J_per_m2": "The energy to part the interface into two relaxed slabs, with the film still strained.", "shortest_distance_across_A": "The shortest distance between an atom of the substrate and one of the film.", "interface_dipole_eV": "How far joining raises the film's levels against the substrate's, from where a common vacuum level puts them."}, "search": ["the learned potential PET-MAD, with D3's dispersion, relaxed 32 placings, and has a work of separation of 0.74 J/m² for this one", "Ta₃N₅ ends, before relaxing and in one cell of its face, in TaN, N at 0.6 Å, TaN at 2.0 Å", "KLuS₂(0001) is made neutral by a partly filled outer plane, and ends, before relaxing and in 2 cells of its face, in K, S₂ at 2.2 Å"], "other_endings": [], "bonding": "shortest distance across 2.62 Å (K–N, the film's atom first); contacts within 1.17 times their covalent radii and 0.7 Å of both atoms' shortest: K–N 10.1 per nm² at 2.62–3.15 Å, S–Ta 2.5 per nm² at 2.73–2.80 Å, K–Ta 7.6 per nm² at 3.22–3.43 Å", "structure": {"cell_A": [[3.874, 0.0, 0.0], [0.0, 20.481, 0.0], [0.0, 0.0, 60.48]], "symbols": "Ta N N Ta N N N Ta Ta N N Ta N N N Ta Ta N N Ta N N N Ta Ta N N Ta N N N Ta Ta N N Ta N N N Ta Ta N N Ta N N N Ta Ta N N Ta N N N Ta Ta N N Ta N N N Ta Ta N N Ta N N N Ta Ta N N Ta N N N Ta Ta N N Ta N N N Ta Ta N N Ta N N N Ta Ta N N Ta N N N Ta Ta N N Ta N N N Ta Ta N N Ta N N N Ta Ta N N Ta N N N Ta Ta N N Ta N N N Ta Ta N N Ta N N N Ta Ta N N Ta N N N Ta Ta N N Ta N N N Ta K S S Lu Lu S S K K S S Lu Lu S S K K S S Lu Lu S S K K S S Lu Lu S S K K S S Lu Lu S S K K S S Lu Lu S S K K S S Lu Lu S S K K S S Lu Lu S S K K S S Lu Lu S S K", "substrate_atoms": 160, "positions_from_the_learned_potential_A": [[3.87, 11.7, 7.0], [1.93, 12.26, 6.74], [1.94, 15.06, 7.46], [1.94, 13.48, 8.56], [3.87, 12.75, 8.67], [1.94, 14.9, 10.07], [1.94, 12.23, 10.47], [0.0, 11.62, 10.67], [1.94, 13.99, 11.88], [0.0, 13.4, 12.02], [0.0, 10.72, 12.49], [0.0, 12.26, 13.83], [1.94, 12.93, 13.83], [0.0, 10.72, 15.18], [0.0, 13.4, 15.65], [1.94, 13.99, 15.79], [3.87, 11.61, 17.02], [1.94, 12.2, 17.16], [1.94, 14.88, 17.63], [1.94, 13.34, 18.97], [0.0, 12.67, 18.97], [1.94, 14.88, 20.31], [1.94, 12.2, 20.78], [3.87, 11.61, 20.92], [1.94, 13.99, 22.15], [0.0, 13.4, 22.29], [0.0, 10.72, 22.76], [0.0, 12.26, 24.11], [1.94, 12.93, 24.11], [0.0, 10.72, 25.45], [0.0, 13.4, 25.92], [1.94, 13.99, 26.06], [0.0, 11.64, 27.24], [1.94, 12.24, 27.49], [1.94, 14.91, 27.88], [1.93, 13.53, 29.36], [3.87, 12.79, 29.28], [1.93, 15.09, 30.54], [1.93, 12.27, 31.19], [3.86, 11.7, 30.91], [1.93, 16.82, 7.0], [3.87, 17.38, 6.74], [3.87, 20.18, 7.46], [3.87, 18.6, 8.56], [1.94, 17.87, 8.67], [0.0, 20.02, 10.07], [3.87, 17.35, 10.47], [1.94, 16.74, 10.67], [0.0, 19.11, 11.88], [1.94, 18.52, 12.02], [1.94, 15.84, 12.49], [1.94, 17.38, 13.83], [0.0, 18.05, 13.83], [1.94, 15.84, 15.18], [1.94, 18.52, 15.65], [0.0, 19.11, 15.79], [1.94, 16.73, 17.02], [0.0, 17.32, 17.16], [3.87, 20.0, 17.63], [3.87, 18.46, 18.97], [1.94, 17.79, 18.97], [3.87, 20.0, 20.31], [0.0, 17.32, 20.78], [1.94, 16.73, 20.92], [0.0, 19.11, 22.15], [1.94, 18.52, 22.29], [1.94, 15.84, 22.76], [1.94, 17.38, 24.11], [0.0, 18.05, 24.11], [1.94, 15.84, 25.45], [1.94, 18.52, 25.92], [0.0, 19.11, 26.06], [1.94, 16.76, 27.26], [3.87, 17.33, 27.44], [0.01, 20.01, 27.87], [0.0, 18.52, 29.32], [1.94, 17.84, 29.25], [3.87, 20.06, 30.47], [0.0, 17.37, 31.11], [1.94, 16.89, 31.02], [3.87, 1.46, 7.0], [1.93, 2.02, 6.74], [1.94, 4.82, 7.46], [1.94, 3.24, 8.56], [3.87, 2.51, 8.67], [1.94, 4.66, 10.07], [1.94, 1.99, 10.47], [0.0, 1.38, 10.67], [1.94, 3.75, 11.88], [0.0, 3.16, 12.02], [0.0, 0.48, 12.49], [0.0, 2.02, 13.83], [1.94, 2.69, 13.83], [0.0, 0.48, 15.18], [0.0, 3.16, 15.65], [1.94, 3.75, 15.79], [3.87, 1.37, 17.02], [1.94, 1.96, 17.16], [1.94, 4.64, 17.63], [1.94, 3.1, 18.97], [0.0, 2.43, 18.97], [1.94, 4.64, 20.31], [1.94, 1.96, 20.78], [3.87, 1.37, 20.92], [1.94, 3.75, 22.15], [0.0, 3.16, 22.29], [0.0, 0.48, 22.76], [0.0, 2.02, 24.11], [1.94, 2.69, 24.11], [0.0, 0.48, 25.45], [0.0, 3.16, 25.92], [1.94, 3.75, 26.06], [0.01, 1.37, 27.3], [1.94, 1.98, 27.51], [1.94, 4.63, 27.89], [1.94, 3.06, 29.43], [0.0, 2.38, 29.39], [1.95, 4.74, 30.52], [1.94, 1.93, 31.22], [0.0, 1.23, 31.15], [1.93, 6.58, 7.0], [3.87, 7.14, 6.74], [3.87, 9.94, 7.46], [3.87, 8.36, 8.56], [1.94, 7.63, 8.67], [0.0, 9.78, 10.07], [3.87, 7.11, 10.47], [1.94, 6.5, 10.67], [0.0, 8.87, 11.88], [1.94, 8.28, 12.02], [1.94, 5.6, 12.49], [1.94, 7.14, 13.83], [0.0, 7.81, 13.83], [1.94, 5.6, 15.18], [1.94, 8.28, 15.65], [0.0, 8.87, 15.79], [1.94, 6.49, 17.02], [0.0, 7.08, 17.16], [3.87, 9.76, 17.63], [3.87, 8.22, 18.97], [1.94, 7.55, 18.97], [3.87, 9.76, 20.31], [0.0, 7.08, 20.78], [1.94, 6.49, 20.92], [0.0, 8.87, 22.15], [1.94, 8.28, 22.29], [1.94, 5.6, 22.76], [1.94, 7.14, 24.11], [0.0, 7.81, 24.11], [1.94, 5.6, 25.45], [1.94, 8.28, 25.92], [0.0, 8.87, 26.06], [1.94, 6.45, 27.26], [3.87, 7.1, 27.46], [0.01, 9.8, 27.87], [0.01, 8.36, 29.27], [1.94, 7.64, 29.21], [3.85, 9.92, 30.49], [0.01, 7.06, 31.11], [1.95, 6.54, 30.83], [0.05, 8.93, 53.74], [0.05, 11.17, 51.85], [1.98, 7.75, 51.87], [0.04, 6.59, 50.41], [1.98, 10.04, 50.38], [0.04, 8.87, 48.92], [1.98, 5.47, 48.92], [1.98, 7.73, 46.79], [0.05, 11.14, 46.79], [1.98, 10.01, 44.6], [0.05, 6.59, 44.6], [1.98, 5.45, 43.14], [0.05, 8.86, 43.14], [1.98, 7.72, 41.68], [0.04, 11.14, 41.68], [0.05, 6.59, 39.5], [1.98, 10.0, 39.5], [0.05, 8.81, 37.56], [1.98, 5.42, 37.56], [0.06, 11.09, 36.15], [1.99, 7.66, 36.08], [0.05, 6.55, 34.64], [2.0, 9.98, 34.77], [0.08, 8.94, 32.93], [0.05, 15.76, 53.74], [0.05, 18.0, 51.85], [1.98, 14.58, 51.87], [0.04, 13.42, 50.41], [1.98, 16.87, 50.38], [0.04, 15.69, 48.92], [1.98, 12.3, 48.92], [1.98, 14.55, 46.79], [0.05, 17.97, 46.79], [1.98, 16.83, 44.6], [0.05, 13.42, 44.6], [1.98, 12.28, 43.14], [0.05, 15.69, 43.14], [1.98, 14.55, 41.68], [0.04, 17.96, 41.68], [0.05, 13.42, 39.5], [1.98, 16.83, 39.5], [0.04, 15.9, 37.05], [1.99, 12.37, 37.53], [0.03, 18.08, 35.23], [1.98, 14.5, 35.84], [0.05, 13.17, 34.62], [1.96, 16.71, 33.8], [3.87, 14.67, 32.33], [0.05, 2.1, 53.74], [0.05, 4.34, 51.85], [1.98, 0.92, 51.87], [0.04, 20.25, 50.41], [1.98, 3.22, 50.38], [0.04, 2.04, 48.92], [1.98, 19.13, 48.92], [1.98, 0.9, 46.79], [0.05, 4.31, 46.79], [1.98, 3.18, 44.6], [0.05, 20.25, 44.6], [1.98, 19.1, 43.14], [0.05, 2.04, 43.14], [1.98, 0.9, 41.68], [0.04, 4.31, 41.68], [0.05, 20.24, 39.5], [1.98, 3.18, 39.5], [0.03, 1.9, 37.28], [1.97, 19.07, 36.77], [0.04, 4.29, 36.08], [1.97, 0.98, 35.55], [0.03, 0.1, 33.85], [1.97, 3.38, 34.56], [0.02, 4.19, 32.45]], "relaxed_positions_A": [[3.87, 11.7, 7.0], [1.93, 12.26, 6.74], [1.94, 15.06, 7.46], [1.94, 13.48, 8.56], [3.87, 12.75, 8.67], [1.94, 14.9, 10.07], [1.94, 12.23, 10.47], [0.0, 11.62, 10.67], [1.94, 13.99, 11.88], [0.0, 13.4, 12.02], [0.0, 10.72, 12.49], [0.0, 12.26, 13.83], [1.94, 12.93, 13.83], [0.0, 10.72, 15.18], [0.0, 13.4, 15.65], [1.94, 13.99, 15.79], [3.87, 11.61, 17.02], [1.94, 12.2, 17.16], [1.94, 14.88, 17.63], [1.94, 13.34, 18.97], [0.0, 12.67, 18.97], [1.94, 14.88, 20.31], [1.94, 12.2, 20.78], [3.87, 11.61, 20.92], [1.94, 13.99, 22.15], [0.0, 13.4, 22.29], [0.0, 10.72, 22.76], [0.0, 12.26, 24.11], [1.94, 12.93, 24.11], [0.0, 10.72, 25.45], [0.0, 13.4, 25.92], [1.94, 13.99, 26.06], [0.0, 11.65, 27.24], [1.94, 12.22, 27.48], [1.94, 14.9, 27.87], [1.94, 13.56, 29.35], [3.87, 12.79, 29.29], [1.94, 15.1, 30.54], [1.94, 12.27, 31.18], [3.87, 11.7, 30.93], [1.93, 16.82, 7.0], [3.87, 17.38, 6.74], [3.87, 20.18, 7.46], [3.87, 18.6, 8.56], [1.94, 17.87, 8.67], [0.0, 20.02, 10.07], [3.87, 17.35, 10.47], [1.94, 16.74, 10.67], [0.0, 19.11, 11.88], [1.94, 18.52, 12.02], [1.94, 15.84, 12.49], [1.94, 17.38, 13.83], [0.0, 18.05, 13.83], [1.94, 15.84, 15.18], [1.94, 18.52, 15.65], [0.0, 19.11, 15.79], [1.94, 16.73, 17.02], [0.0, 17.32, 17.16], [3.87, 20.0, 17.63], [3.87, 18.46, 18.97], [1.94, 17.79, 18.97], [3.87, 20.0, 20.31], [0.0, 17.32, 20.78], [1.94, 16.73, 20.92], [0.0, 19.11, 22.15], [1.94, 18.52, 22.29], [1.94, 15.84, 22.76], [1.94, 17.38, 24.11], [0.0, 18.05, 24.11], [1.94, 15.84, 25.45], [1.94, 18.52, 25.92], [0.0, 19.11, 26.06], [1.94, 16.78, 27.26], [3.87, 17.32, 27.43], [0.0, 20.0, 27.87], [0.0, 18.53, 29.3], [1.94, 17.83, 29.24], [3.88, 20.06, 30.49], [0.0, 17.39, 31.09], [1.94, 16.9, 31.05], [3.87, 1.46, 7.0], [1.93, 2.02, 6.74], [1.94, 4.82, 7.46], [1.94, 3.24, 8.56], [3.87, 2.51, 8.67], [1.94, 4.66, 10.07], [1.94, 1.99, 10.47], [0.0, 1.38, 10.67], [1.94, 3.75, 11.88], [0.0, 3.16, 12.02], [0.0, 0.48, 12.49], [0.0, 2.02, 13.83], [1.94, 2.69, 13.83], [0.0, 0.48, 15.18], [0.0, 3.16, 15.65], [1.94, 3.75, 15.79], [3.87, 1.37, 17.02], [1.94, 1.96, 17.16], [1.94, 4.64, 17.63], [1.94, 3.1, 18.97], [0.0, 2.43, 18.97], [1.94, 4.64, 20.31], [1.94, 1.96, 20.78], [3.87, 1.37, 20.92], [1.94, 3.75, 22.15], [0.0, 3.16, 22.29], [0.0, 0.48, 22.76], [0.0, 2.02, 24.11], [1.94, 2.69, 24.11], [0.0, 0.48, 25.45], [0.0, 3.16, 25.92], [1.94, 3.75, 26.06], [0.0, 1.39, 27.3], [1.94, 1.98, 27.49], [1.94, 4.62, 27.89], [1.94, 3.05, 29.42], [0.0, 2.36, 29.36], [1.94, 4.72, 30.52], [1.94, 1.92, 31.19], [0.0, 1.21, 31.21], [1.93, 6.58, 7.0], [3.87, 7.14, 6.74], [3.87, 9.94, 7.46], [3.87, 8.36, 8.56], [1.94, 7.63, 8.67], [0.0, 9.78, 10.07], [3.87, 7.11, 10.47], [1.94, 6.5, 10.67], [0.0, 8.87, 11.88], [1.94, 8.28, 12.02], [1.94, 5.6, 12.49], [1.94, 7.14, 13.83], [0.0, 7.81, 13.83], [1.94, 5.6, 15.18], [1.94, 8.28, 15.65], [0.0, 8.87, 15.79], [1.94, 6.49, 17.02], [0.0, 7.08, 17.16], [3.87, 9.76, 17.63], [3.87, 8.22, 18.97], [1.94, 7.55, 18.97], [3.87, 9.76, 20.31], [0.0, 7.08, 20.78], [1.94, 6.49, 20.92], [0.0, 8.87, 22.15], [1.94, 8.28, 22.29], [1.94, 5.6, 22.76], [1.94, 7.14, 24.11], [0.0, 7.81, 24.11], [1.94, 5.6, 25.45], [1.94, 8.28, 25.92], [0.0, 8.87, 26.06], [1.94, 6.45, 27.26], [3.87, 7.09, 27.46], [0.0, 9.79, 27.86], [0.0, 8.38, 29.26], [1.94, 7.63, 29.22], [3.87, 9.92, 30.49], [0.0, 7.04, 31.1], [1.94, 6.52, 30.84], [0.03, 8.92, 53.78], [0.03, 11.16, 51.88], [1.96, 7.74, 51.9], [0.03, 6.58, 50.44], [1.96, 10.03, 50.41], [0.03, 8.86, 48.95], [1.96, 5.47, 48.95], [1.96, 7.72, 46.82], [0.03, 11.13, 46.82], [1.96, 10.0, 44.64], [0.03, 6.58, 44.64], [1.96, 5.44, 43.18], [0.03, 8.86, 43.18], [1.96, 7.72, 41.71], [0.03, 11.13, 41.71], [0.03, 6.58, 39.53], [1.96, 9.99, 39.53], [0.03, 8.81, 37.56], [1.96, 5.41, 37.55], [0.03, 11.08, 36.16], [1.97, 7.65, 36.09], [0.03, 6.55, 34.65], [1.97, 9.98, 34.79], [0.04, 8.92, 32.93], [0.03, 15.75, 53.78], [0.03, 17.99, 51.88], [1.96, 14.57, 51.9], [0.03, 13.41, 50.44], [1.96, 16.86, 50.41], [0.03, 15.69, 48.95], [1.96, 12.29, 48.95], [1.96, 14.55, 46.82], [0.03, 17.96, 46.82], [1.96, 16.83, 44.64], [0.03, 13.41, 44.64], [1.96, 12.27, 43.18], [0.03, 15.68, 43.18], [1.96, 14.54, 41.71], [0.03, 17.96, 41.71], [0.03, 13.41, 39.53], [1.96, 16.82, 39.53], [0.02, 15.9, 36.99], [1.97, 12.37, 37.51], [0.02, 18.05, 35.21], [1.96, 14.46, 35.83], [0.03, 13.15, 34.61], [1.95, 16.71, 33.77], [3.88, 14.66, 32.33], [0.03, 2.09, 53.78], [0.03, 4.34, 51.88], [1.96, 0.92, 51.9], [0.03, 20.24, 50.44], [1.96, 3.21, 50.41], [0.03, 2.03, 48.95], [1.96, 19.12, 48.95], [1.96, 0.89, 46.82], [0.03, 4.31, 46.82], [1.96, 3.17, 44.64], [0.03, 20.24, 44.64], [1.96, 19.1, 43.18], [0.03, 2.03, 43.18], [1.96, 0.89, 41.71], [0.03, 4.3, 41.71], [0.03, 20.24, 39.53], [1.96, 3.17, 39.53], [0.02, 1.87, 37.23], [1.95, 19.07, 36.7], [0.02, 4.29, 36.08], [1.96, 0.99, 35.52], [0.02, 0.13, 33.79], [1.96, 3.39, 34.56], [0.01, 4.19, 32.45]], "largest_force_eV_per_A": 0.046}, "notes_on_the_results": {"warnings": ["Alone, the slab of KLuS₂ has states deep in its gap, as a face that isn't fully reconstructed does. Its bare levels, the dipole and the work may therefore be far from a real surface's, and so may the line-up where the crystals hardly bond.", "The joined cell has rearranged, moving an atom of K in KLuS₂ by 2.2 Å, and another search could end elsewhere."]}, "run_times": ["structure search with the learned potential PET-MAD and D3 (232 atoms): 446 s on 16 vCPUs (AMD EPYC).", "r²SCAN+rVV10 potentials and edges of a bulk crystal in our DFT code (16 atoms): 6 s on 16 vCPUs (AMD EPYC).", "HSE06 band edges of a bulk crystal in our DFT code (16 atoms): 13 s on 16 vCPUs (AMD EPYC).", "r²SCAN+rVV10 potentials and edges of a bulk crystal in our DFT code (4 atoms): 3 s on 16 vCPUs (AMD EPYC).", "HSE06 band edges of a bulk crystal in our DFT code (4 atoms): 24 s on 16 vCPUs (AMD EPYC).", "r²SCAN+rVV10 relaxation of a slab in our DFT code, 3 runs (72 to 232 atoms): 153 to 4,724 s each on 16 vCPUs (AMD EPYC).", "r²SCAN+rVV10 single point of a slab in our DFT code (232 atoms): 745 s on 60 vCPUs (AMD EPYC).", "r²SCAN+rVV10 relaxation of a slab in our DFT code (160 atoms): 209 s on 16 vCPUs (AMD EPYC).", "r²SCAN+rVV10 single point of a slab in our DFT code (160 atoms): 152 s on 16 vCPUs (Intel Xeon).", "r²SCAN+rVV10 single point of a slab in our DFT code (72 atoms): 126 s on 16 vCPUs (AMD EPYC)."]}